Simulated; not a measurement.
{"series": "Core-level shifts of the host's atoms around a guest on a site of P next to a vacancy of P in zinc-blende GaP", "what_changes": "the guest and the charge, and with them at times the shape or the kind of site", "about": "These values are gathered from the members' own records, and the series may have further members that aren't given here. A pair of members is compared in the methods that have both. The methods disagree on it if two put it in opposite orders, each by more than any stated margin, and it's otherwise too close to tell if one is within that margin. Signs are counted likewise. A percentage is null where the mean size is within the margin. Agreement between methods doesn't show that they're right.", "quantities": [{"quantity": "the Ga 2p shift of the defect's own Ga, or else of the one whose bonds it changes most, or if our count of bonds finds none, of the one within 5.5 Å that has the largest initial-state shift, against its own site in the perfect crystal (or, if it's on none, the mean of the sites), in eV", "methods_and_checks": ["Each is a ΔSCF shift in VASP, with a whole core hole, on r²SCAN's structure in a cell of 216 sites, and is positive for a higher binding energy. A small v is a vacancy. This method missed its lab check: r²SCAN's shifts of hosts' atoms were a mean 56% off those measured for the same bonds at surfaces, at interfaces and in films, mostly too large at charged defects and too small at neutral ones, and its shifts of guests were 89% off. That of Si–H in silicon had the wrong sign, and no metal's line was checked. With one k-point, atoms that should be alike beside a deep defect in silicon can differ in their places and shifts, and the most shifted of them is the one given. This host has shown the same error."], "members": [{"member": "N_P–v_P(+1)", "note": "The Ga is on or near a site of its own, 2.0 Å from the nearest part of the defect, and has 1 N at 1.96 Å and 2 P at 2.34 Å.", "r²SCAN": 1.09, "HSE06": 1.18, "PBEsol": 0.98}, {"member": "N_P–v_P(+3)", "note": "The Ga is on or near a site of its own, 2.0 Å from the nearest part of the defect, and has 1 N at 1.95 Å and 2 P at 2.34 Å. With the hole the lowest empty level lies only 0.11 eV in PBEsol above the highest filled one, at this k-point. So some charge may have fallen towards that hole, or another final state may lie close by, and this shift is less sure.", "r²SCAN": 1.68, "HSE06": 1.78, "PBEsol": 1.56}, {"member": "N_P–v_P(-1)", "note": "The Ga is on or near a site of its own, 2.1 Å from the nearest part of the defect, and has 1 N at 2.08 Å, 2 P at 2.44 to 2.60 Å and 1 Ga at 2.84 Å.", "r²SCAN": -0.46, "HSE06": -0.42, "PBEsol": -0.45}, {"member": "Te_P–v_P(+2)", "note": "The Ga is on or near a site of its own, 1.8 Å from the nearest part of the defect, and has 2 P at 2.41 Å, 1 Ga at 2.80 Å and 1 Te at 2.82 Å.", "r²SCAN": 0.51, "HSE06": 0.57, "PBEsol": 0.48}, {"member": "Te_P–v_P(0)", "note": "The Ga is on or near a site of its own, 1.9 Å from the nearest part of the defect, and has 2 P at 2.40 Å, 1 Ga at 2.61 Å and 1 Te at 2.99 Å.", "r²SCAN": -0.02, "HSE06": 0.03, "PBEsol": -0.03}], "agreement": {"margin": 0.1, "all methods": {"on_each_member's_sign": {"agree": 4, "disagree": 0, "too_close_to_tell": 1}, "on_each_pair's_order": {"agree": 10, "disagree": 0}}, "HSE06 against r²SCAN": {"on_each_member's_sign": {"agree": 4, "disagree": 0, "too_close_to_tell": 1}, "on_each_pair's_order": {"agree": 10, "disagree": 0}, "mean_difference": 0.068, "mean_absolute_difference_as_percent_of_the_mean_size": 9.0, "mean_absolute_difference_in_changes_between_members_as_percent_of_their_mean_size": 3.0}, "PBEsol against r²SCAN": {"on_each_member's_sign": {"agree": 4, "disagree": 0, "too_close_to_tell": 1}, "on_each_pair's_order": {"agree": 10, "disagree": 0}, "mean_difference": -0.052, "mean_absolute_difference_as_percent_of_the_mean_size": 7.4, "mean_absolute_difference_in_changes_between_members_as_percent_of_their_mean_size": 6.7}}}, {"quantity": "the P 2p shift of any P that is bonded to H, or else of the defect's own P, or else of the one whose bonds it changes most, or if our count of bonds finds none, of the one within 5.5 Å that has the largest initial-state shift, against its own site in the perfect crystal (or, if it's on none, the mean of the sites), in eV", "methods_and_checks": ["Each is a ΔSCF shift in VASP, with a whole core hole, on r²SCAN's structure in a cell of 216 sites, and is positive for a higher binding energy. A small v is a vacancy. This method missed its lab check: r²SCAN's shifts of hosts' atoms were a mean 56% off those measured for the same bonds at surfaces, at interfaces and in films, mostly too large at charged defects and too small at neutral ones, and its shifts of guests were 89% off. That of Si–H in silicon had the wrong sign, and no metal's line was checked. In our tests on a few gas molecules, the frozen core of this PAW file for P made P 2p shifts about 8% larger than all-electron ΔSCF's in PySCF. With one k-point, atoms that should be alike beside a deep defect in silicon can differ in their places and shifts, and the most shifted of them is the one given. This host has shown the same error."], "members": [{"member": "N_P–v_P(+1)", "note": "The P is on or near a site of its own, 3.8 Å from the nearest part of the defect, and has 4 Ga at 2.34 to 2.40 Å. It was chosen for its initial-state shift.", "r²SCAN": 0.48, "HSE06": 0.49, "PBEsol": 0.44}, {"member": "N_P–v_P(+3)", "note": "The P is on or near a site of its own, 3.8 Å from the nearest part of the defect, and has 4 Ga at 2.34 to 2.41 Å. It was chosen for its initial-state shift.", "r²SCAN": 0.96, "HSE06": 0.98, "PBEsol": 0.91}, {"member": "N_P–v_P(-1)", "note": "The P is on or near a site of its own, 3.8 Å from the nearest part of the defect, and has 4 Ga at 2.34 to 2.44 Å. It was chosen for its initial-state shift.", "r²SCAN": -0.49, "HSE06": -0.49, "PBEsol": -0.46}, {"member": "Te_P–v_P(+2)", "note": "The P is on or near a site of its own, 3.8 Å from the nearest part of the defect, and has 4 Ga at 2.31 to 2.39 Å. It was chosen for its initial-state shift.", "r²SCAN": 0.76, "HSE06": 0.78, "PBEsol": 0.71}, {"member": "Te_P–v_P(0)", "note": "The P is on or near a site of its own, 3.9 Å from the nearest part of the defect, and has 4 Ga at 2.34 to 2.36 Å. It was chosen for its initial-state shift.", "r²SCAN": -0.19, "HSE06": -0.19, "PBEsol": -0.18}], "agreement": {"margin": 0.1, "all methods": {"on_each_member's_sign": {"agree": 5, "disagree": 0}, "on_each_pair's_order": {"agree": 10, "disagree": 0}}, "HSE06 against r²SCAN": {"on_each_member's_sign": {"agree": 5, "disagree": 0}, "on_each_pair's_order": {"agree": 10, "disagree": 0}, "mean_difference": 0.01, "mean_absolute_difference_as_percent_of_the_mean_size": 1.7, "mean_absolute_difference_in_changes_between_members_as_percent_of_their_mean_size": 1.6}, "PBEsol against r²SCAN": {"on_each_member's_sign": {"agree": 5, "disagree": 0}, "on_each_pair's_order": {"agree": 10, "disagree": 0}, "mean_difference": -0.02, "mean_absolute_difference_as_percent_of_the_mean_size": 6.2, "mean_absolute_difference_in_changes_between_members_as_percent_of_their_mean_size": 5.7}}}]}